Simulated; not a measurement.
{"formula": "Fr2CuMnS4", "space_group": "Fddd", "property": "magnetic ground state among collinear orders", "method": {"name": "r²SCAN+rVV10", "program": "dft", "known_error": "On insulators without a U in our tests, it told rightly whether a magnet has a net moment or is an antiferromagnet in 124 of 135, missed measured ordered moments by 0.4 μB on average, and gave an order to 9 of 22 that really have none."}, "notes": ["The moments are spins alone, and a site's is that within a sphere whose radius is about 0.4 of its atom's shortest bond.", "The values with spin–orbit coupling rest on a further run, with no atom moved and the spins started along c. All the others leave it out.", "Nearly all the compounds of Fr from which the hull is built are copies of like elements' compounds, so a missing competing phase is likelier than usual.", "Without a U, the gap in r²SCAN+rVV10 of a compound with moments on an open d shell can be several times too narrow."], "caution": "Some of these results are doubtful; see the notes after them.", "values": {"magnetic_order": "ferromagnetic", "kind_of_order_is_decided_in_this_method": false, "net_moment_μB_per_formula_unit": 2.0, "magnetisation_T": 0.1, "site_moments_μB": {"Cu": -0.09, "Mn": 2.1, "S": -0.04}, "with_spin_orbit": {"sizes_of_spin_moments_μB": {"Mn": 2.1}, "net_spin_moment_μB_per_formula_unit": 2.0}, "without_it_on_the_same_k_points": {"sizes_of_spin_moments_μB": {"Mn": 2.1}, "net_spin_moment_μB_per_formula_unit": 2.0}, "list_of_orders": [{"order": "parallel spins", "energy_meV_per_magnetic_atom": 0}, {"order": "spins opposed in none of the Mn–Mn pairs at 5.55 Å, half at 7.13 Å and none at 7.46 Å", "energy_meV_per_magnetic_atom": 0.1}, {"order": "spins opposed in none of the Mn–Mn pairs at 5.55 Å, all at 7.13 Å and none at 7.46 Å", "energy_meV_per_magnetic_atom": 0.3}, {"order": "spins opposed in none of the Mn–Mn pairs at 5.55 Å, half at 7.13 Å and all at 7.46 Å", "energy_meV_per_magnetic_atom": 0.7}, {"order": "spins opposed in all of the Mn–Mn pairs at 5.55 Å, 1/4 at 7.13 Å and half at 7.46 Å", "energy_meV_per_magnetic_atom": 2.0}]}, "structure": {"origin_choice": 2, "cell": {"a": 5.546, "b": 13.854, "c": 24.305}, "sites": [["Fr", "16g", 0.125, 0.125, 0.3012], ["Cu", "8a", 0.125, 0.125, 0.125], ["Mn", "8b", 0.125, 0.125, 0.625], ["S", "32h", 0.1056, 0.2874, 0.8254]], "relaxed_in": "r²SCAN+rVV10", "starting_structure": "a guess, made by putting other elements into another crystal's structure, with its cell estimated from like compounds, by learned potentials and a fit to DFT's volumes"}, "ground_state": {"method": "r²SCAN+rVV10", "program": "dft", "energy_above_hull_meV_per_atom": 17}, "notes_on_the_results": {"notes": ["By their coarse meshes of k-points, the list's energies can be several meV off.", "The magnetic order is undecided, since the lowest states are too close to rank with confidence. One of them has opposed spins and no net moment, and the values are for another.", "This is the lowest state found from 13 collinear starts. The list's distances and energies, per Mn, are from rougher runs with fewer k-points, on the structure relaxed from parallel spins. With the full k-points, and relaxed only where that promised a gain, the best other state lies 0.2 meV per Mn higher. In the rougher runs, an opposed order at +4.0 meV per Mn has a gap in r²SCAN+rVV10 that is 0.32 eV wider than parallel spins'. The list leaves out further states, from +2.9 up."]}}